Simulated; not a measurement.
{"formula": "Sc3MoRu4", "space_group": "R-3m", "property": "orbital make-up of the electronic states", "method": {"name": "r²SCAN, with Löwdin's projections of the states", "program": "our DFT code", "known_error": "In our tests on 61 crystals, our DFT code and VASP agreed within 0.05 eV on a centre and 1 point on a share nine times in ten, but another choice of orbitals often changes a share by 10 to 60% of itself, and typically moves a centre by 0.1 eV, or by 0.3 for an early metal's d and 0.7 for a metal's p."}, "notes": ["Our DFT code projects the states on free atoms' orbitals, made orthogonal by Löwdin's method, and our own script averages over energy, so counts and shares are approximate.", "A shell's centre is the mean energy of the middle 80% of its filled states, over all its element's atoms, and its marks are the means around their 10% and 90% points. Its count includes its share of the bonds, so a formally empty shell has one too.", "Energies are from the Fermi level, and states are counted down to −12 eV, or −17 for Sc 3d and Mo 4d. A shell may have gaps between its marks, so its centre is a mean and needn't be a level. Weight in a distant band can pull a mark far out, and the centre too.", "Densities of states are of both spins, and are converged to about 5%, except beside narrow peaks and in dips. Those at the Fermi level are averaged over about 0.1 eV, so beside a steep edge they take in its tail.", "The rest of the states lies in shells that aren't named, such as most elements' outer s, or in no orbital, as between the atoms. Most metals' empty p shells aren't projected on, so their neighbours' counts and shares take in part of that weight.", "The d shell of Sc is wide enough to take in part of the neighbours' states, so its weight in the filled states and at the Fermi level can be too high."], "structure": {"cell": {"a": 4.478, "c": 21.885}, "sites": [["Sc", "3a", 0, 0, 0], ["Sc", "6c", 0, 0, 0.2513], ["Mo", "3b", 0, 0, 0.5], ["Ru", "6c", 0, 0, 0.1298], ["Ru", "6c", 0, 0, 0.3805]], "relaxed_in": "r²SCAN", "starting_structure": "a guess, made by putting other elements into another crystal's structure, and relaxing or resizing it with learned potentials"}, "values": {"filled_shells": {"Sc 3d": {"electrons_per_atom": 1.8, "centre_eV": -2.16, "lower_mark_eV": -3.9, "upper_mark_eV": -0.6}, "Mo 4d": {"electrons_per_atom": 5.0, "centre_eV": -3.15, "lower_mark_eV": -4.4, "upper_mark_eV": -0.9}, "Ru 4d": {"electrons_per_atom": 7.4, "centre_eV": -2.32, "lower_mark_eV": -4.0, "upper_mark_eV": -0.9}}, "states_at_the_fermi_level_per_eV_per_atom": 0.33, "mean_states_per_eV_per_atom_in_ranges_from_the_fermi_level": {"−1.5 to 0 eV": 1.0, "−0.3 to 0 eV": 0.39, "0 to 0.3 eV": 0.3, "0 to 1.5 eV": 0.7}, "shares_at_the_fermi_level_percent": {"Ru 4d": 35, "Mo 4d": 21, "Sc 3d": 18, "the rest": 27}, "states_at_the_fermi_level_per_eV_per_atom_of_its_element": {"Sc 3d": 0.15, "Mo 4d": 0.54, "Ru 4d": 0.23}}, "ground_state": {"method": "r²SCAN", "program": "our DFT code", "energy_above_hull_meV_per_atom": 0, "magnetic_order": "none"}, "notes_on_the_results": {"notes": ["Within 1.5 eV of the Fermi level the density of states, per eV and atom and averaged over about 0.1 eV, is highest (1.85) at −1.35 eV. Within 1.5 eV of the Fermi level it is lowest (0.10) at +0.50 eV."]}, "run_times": {"this_property": ["Our DFT code, r²SCAN single point with density of states (8 atoms, 9×9×9 k-mesh, 17×17×17 k-mesh for the density of states): 27 s on 16 vCPUs (AMD EPYC)."]}}